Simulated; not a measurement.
{"formula": "MnAs4S7", "space_group": "C2/m", "property": "altermagnetism and spin splitting", "method": {"name": "r²SCAN+rVV10", "program": "dft", "known_error": "Its classing of a given order agreed with a second analysis for all 137 antiferromagnets in our tests, so it is as sure as the calculated order and structure."}, "notes": ["These values belong to the calculated collinear order, which may well not be the real one, and another order would have others.", "The remaining notes are on the crystal's structure and ground state.", "Without a U, the gap in r²SCAN+rVV10 of a compound with moments on an open d shell can be several times too narrow.", "r²SCAN+rVV10 can choose the wrong magnetic order, or give one to a crystal that really has none."], "structure": {"cell": {"a": 12.317, "b": 3.622, "c": 11.679, "beta": 106.3}, "sites": [["Mn", "2a", 0, 0, 0], ["As", "4i", 0.1268, 0, 0.4483], ["As", "4i", 0.337, 0, 0.1481], ["S", "2d", 0, 0.5, 0.5], ["S", "4i", 0.0285, 0, 0.7968], ["S", "4i", 0.2638, 0, 0.6305], ["S", "4i", 0.348, 0, 0.9562]], "relaxed_in": "r²SCAN+rVV10", "starting_structure": "a guess, made by putting other elements into another crystal's structure, and relaxing or resizing it with learned potentials"}, "values": {"is_altermagnet": false, "largest_spin_moment_within_a_sphere_μB": 4.23}, "ground_state": {"method": "r²SCAN+rVV10", "program": "dft", "energy_above_hull_meV_per_atom": 66, "magnetic_order": "antiferromagnetic"}, "notes_on_the_results": {"notes": ["In the calculated order, spins are parallel out to 3.62 Å, and opposed in all of the Mn–Mn pairs at 6.42 Å and in none at 7.24 Å. The real crystal's pattern can be another.", "It isn't an altermagnet, since a translation takes one spin's atoms to the other's, which makes the two spins' bands the same at every k-point. None of the orders that were searched is one."]}}